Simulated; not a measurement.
{"material": "P-42₁m BaTe₃(001) on I-42d CaGeN₂(001)", "family": "junctions of semiconductors and insulators", "design": {"substrate": "CaGeN2", "film": "BaTe3", "fit": 1}, "method": "One abrupt interface between two stoichiometric slabs in vacuum, at 0 K, with the film strained to the substrate. Indices are on the axes of each space group's standard setting. Each crystal was relaxed beforehand in r²SCAN+rVV10 in VASP. The learned potential PET-MAD ranked its faces and endings, and with D3 chose the arrangement, and but for magnetic metals and some other magnets set the film's thinning and inner displacements and each slab's far face, which DFT holds as they are. r²SCAN+rVV10 in our DFT code (PAW, 480 eV, dipole correction) relaxed up to 6 Å on each side of the interface, and the same atoms of each slab alone, for up to three pairs of endings. The values are those of the pair with the highest work of separation less the cost of its two cuts, which is the potential's less what the bare slabs gain in DFT. Band edges are those of the unstrained bulk crystals in HSE06, plus any spin–orbit shift from r²SCAN in VASP, lined up by the atoms' potentials in each slab's middle, and followed to the interface along any field there.", "check_against_measurements": {"summary": "The valence offsets were compared with published measurements on 103 pairs, whatever face was measured, and the conduction offsets on 40, many of them derived from measured gaps. They were 0.91 and 0.93 eV off (root mean square). Half of the valence offsets were within 0.38 eV, but 19 missed by over 1 eV, and the worst by 3.9 eV. Sorted afterwards, those with a face that is said to be made neutral by a partly filled plane, or with a warning of a field, did no better than predicting no change, and those with a gap of over 6 eV were about 1.2 eV off. The work and the dipole are unchecked. About a fifth of the library was added after this comparison: most of its magnets, ordered alloys and semimetals, every crystal of over 24 atoms, and those with Pr, Nd or a noble gas.", "properties": {"valence offset": {"bar": "missed, with a mean error in a change of 0.92 eV, against a bar of 0.35 and 1.76 for predicting no change", "least_change_taken_as_resolved": "0.95 eV"}, "conduction offset": {"bar": "missed, with a mean error in a change of 0.70 eV, against a bar of 0.35 and 1.42 for predicting no change", "least_change_taken_as_resolved": "0.95 eV"}}}, "warnings": ["Nothing tests how far the two crystals would react in time, or whether this interface could be grown. Other faces, endings or oxygen contents can give very different values."], "caution": "Some of these results are doubtful; see the notes after them.", "substrate": {"formula": "CaGeN2", "space_group": "I-42d", "lattice_lengths_A": [5.435, 5.435, 7.067], "face": "(001)", "cells_in_the_ending": 1, "outer_planes_before_relaxing": "N, CaGe at 0.9 Å, N₂ at 1.8 Å, CaGe at 2.7 Å (the cut goes through a plane of N₂, and leaves it partly filled, with N)", "on_the_relaxed_bare_face": "each element's outermost atom lies at a depth of 0.0 Å for N, 0.4 Å for Ca and 0.7 Å for Ge", "hse06_gap_eV": 4.01, "r2scan_rvv10_gap_without_spin_orbit_coupling_eV": 3.28, "spin_orbit_coupling_included": true, "bare_ionisation_energy_eV": 5.29, "bare_electron_affinity_eV": 1.28}, "film": {"formula": "BaTe3", "space_group": "P-42_1m", "lattice_lengths_A": [7.971, 7.971, 4.426], "face": "(001)", "cells_in_the_ending": 1, "outer_planes_before_relaxing": "Te₂, Te at 1.7 Å, Ba₂ at 2.2 Å, Te at 2.7 Å (the cut goes through a plane of Te₄, and leaves it partly filled, with Te₂)", "on_the_relaxed_bare_face": "each element's outermost atom lies at a depth of 0.0 Å for Te and 2.2 Å for Ba", "note": "The lattice lengths are the unstrained crystal's, and the bare levels the strained film's.", "hse06_gap_eV": 1.38, "r2scan_rvv10_gap_without_spin_orbit_coupling_eV": 1.07, "spin_orbit_coupling_included": true, "bare_ionisation_energy_eV": 6.11, "bare_electron_affinity_eV": 4.73}, "fit": "1 cell of BaTe₃(001) on 2 of CaGeN₂(001), with [100] along [1-10], in 59.1 Å² and 128 atoms; the film is strained by −3.6% and −3.6% in the plane and +3.1% along its normal", "values": {"valence_offset_eV": 0.09, "conduction_offset_eV": -2.54, "work_of_separation_J_per_m2": 1.19, "shortest_distance_across_A": 2.08, "interface_dipole_eV": 0.91, "alignment": "between types I and II, as the two valence edges are nearly level"}, "standard_errors": {}, "definitions": {"valence_offset_eV": "The film's valence edge less the substrate's.", "conduction_offset_eV": "The film's conduction edge less the substrate's.", "work_of_separation_J_per_m2": "The energy to part the interface into two relaxed slabs, with the film still strained.", "shortest_distance_across_A": "The shortest distance between an atom of the substrate and one of the film.", "interface_dipole_eV": "How far joining raises the film's levels against the substrate's, from where a common vacuum level puts them."}, "search": ["the learned potential PET-MAD, with D3's dispersion, relaxed 32 placings, and has a work of separation of 1.22 J/m² for this one", "CaGeN₂ ends, before relaxing and in one cell of its face, in N, CaGe at 0.9 Å, N₂ at 1.8 Å, CaGe at 2.7 Å (the cut goes through a plane of N₂, and leaves it partly filled, with N)", "BaTe₃ ends, before relaxing and in one cell of its face, in Te₂, Te at 1.7 Å, Ba₂ at 2.2 Å, Te at 2.7 Å (the cut goes through a plane of Te₄, and leaves it partly filled, with Te₂)"], "other_endings": [], "bonding": "shortest distance across 2.08 Å (Te–N, the film's atom first); contacts within 1.17 times their covalent radii and 0.7 Å of both atoms' shortest: Te–N 1.7 per nm² at 2.08 Å, Ba–N 1.7 per nm² at 2.45 Å, Te–Ge 1.7 per nm² at 2.67 Å, Te–Ca 1.7 per nm² at 3.15 Å", "structure": {"cell_A": [[5.435, 5.435, 0.0], [-5.435, 5.435, 0.0], [0.0, 0.0, 56.0]], "symbols": "N Ca Ge N N Ca Ge N N Ca Ge N N Ca Ge N N Ca Ge N N Ca Ge N N Ca Ge N N Ca Ge N N Ca Ge N N Ca Ge N N Ca Ge N N Ca Ge N N Ca Ge N N Ca Ge N N Ca Ge N N Ca Ge N N Ca Ge N N Ca Ge N N Ca Ge N N Ca Ge N N Ca Ge N N Ca Ge N Te Te Te Ba Ba Te Te Te Te Te Te Ba Ba Te Te Te Te Te Te Ba Ba Te Te Te Te Te Te Ba Ba Te Te Te Te Te Te Ba Ba Te Te Te", "substrate_atoms": 88, "positions_from_the_learned_potential_A": [[0.78, 1.96, 6.52], [-2.64, 8.17, 6.91], [0.26, 5.88, 7.19], [-1.35, 6.32, 8.0], [1.36, 4.58, 7.91], [0.1, 2.78, 8.84], [2.73, 5.41, 8.86], [3.63, 4.01, 9.68], [-3.62, 6.72, 9.82], [-0.02, 5.44, 10.65], [-2.71, 8.12, 10.64], [1.35, 3.63, 11.49], [-1.37, 7.22, 11.56], [2.72, 5.44, 12.4], [0.0, 2.72, 12.4], [0.93, 1.36, 13.29], [-0.93, 9.51, 13.29], [-2.72, 8.15, 14.17], [0.0, 5.44, 14.17], [-1.36, 6.36, 15.05], [1.36, 4.51, 15.05], [0.0, 2.72, 15.94], [2.72, 5.44, 15.94], [3.65, 4.08, 16.82], [-3.65, 6.79, 16.82], [-0.0, 5.44, 17.7], [-2.72, 8.15, 17.7], [1.36, 3.65, 18.59], [-1.36, 7.22, 18.59], [2.72, 5.44, 19.47], [0.0, 2.72, 19.47], [0.93, 1.37, 20.36], [-0.92, 9.52, 20.32], [2.72, 2.74, 21.29], [-0.04, 5.43, 21.23], [-1.43, 6.33, 22.06], [1.29, 4.5, 22.18], [0.0, 2.65, 23.0], [2.71, 5.42, 22.97], [3.65, 4.04, 23.75], [-3.58, 6.87, 23.97], [-0.1, 0.11, 24.84], [-2.44, 8.09, 24.81], [-0.87, 7.25, 25.26], [0.78, 7.4, 6.52], [-2.64, 2.73, 6.91], [0.26, 0.45, 7.19], [4.09, 6.32, 8.0], [-4.08, 4.58, 7.91], [0.1, 8.22, 8.84], [-2.7, 5.41, 8.86], [-1.8, 4.01, 9.68], [1.81, 6.72, 9.82], [5.41, 5.44, 10.65], [2.73, 8.12, 10.64], [1.35, 9.07, 11.49], [-1.37, 1.78, 11.56], [-2.72, 5.44, 12.4], [0.0, 8.15, 12.4], [0.93, 6.79, 13.29], [-0.93, 4.08, 13.29], [2.72, 8.15, 14.17], [0.0, 0.0, 14.17], [4.08, 6.36, 15.05], [-4.08, 4.51, 15.05], [-0.0, 8.15, 15.94], [-2.72, 5.44, 15.94], [-1.79, 4.08, 16.82], [1.79, 6.79, 16.82], [0.0, 0.0, 17.7], [2.72, 8.15, 17.7], [1.36, 9.08, 18.59], [-1.36, 1.79, 18.59], [-2.72, 5.44, 19.47], [-0.0, 8.15, 19.47], [0.91, 6.79, 20.37], [-0.94, 4.07, 20.33], [-2.74, 2.74, 21.32], [5.43, 5.43, 21.23], [4.05, 6.35, 22.06], [-4.13, 4.55, 22.19], [0.0, 8.08, 22.99], [-2.75, 5.46, 23.05], [-1.85, 4.04, 23.85], [1.85, 6.83, 23.79], [0.08, 5.31, 24.79], [-2.5, 2.54, 24.77], [-1.06, 1.98, 25.62], [3.78, 6.0, 49.48], [-0.7, 6.01, 49.48], [1.54, 6.01, 47.82], [-1.18, 3.29, 47.31], [-1.18, 8.73, 47.3], [-3.89, 6.0, 46.54], [1.54, 2.87, 44.99], [1.54, 9.13, 44.99], [3.8, 6.0, 44.95], [-0.73, 6.0, 44.96], [1.53, 6.0, 43.28], [-1.18, 3.28, 42.73], [-1.18, 8.72, 42.73], [-3.89, 6.0, 42.17], [1.55, 2.78, 40.49], [1.53, 9.21, 40.49], [3.76, 5.99, 40.4], [-0.68, 6.01, 40.41], [1.53, 6.0, 38.72], [-1.18, 3.28, 38.17], [-1.18, 8.72, 38.16], [-3.89, 6.0, 37.61], [1.55, 2.78, 35.92], [1.53, 9.21, 35.92], [3.76, 5.99, 35.84], [-0.68, 6.01, 35.85], [1.53, 6.0, 34.16], [-1.18, 3.28, 33.6], [-1.18, 8.72, 33.6], [-3.89, 6.0, 33.04], [1.42, 2.79, 31.38], [-3.72, 3.93, 30.91], [3.82, 5.96, 31.18], [-0.7, 6.02, 31.61], [1.4, 5.77, 29.82], [-0.96, 2.41, 28.1], [-1.29, 8.39, 29.26], [-3.35, 5.35, 28.58], [1.97, 3.93, 26.85], [0.52, 8.37, 26.36]], "relaxed_positions_A": [[0.78, 1.96, 6.52], [-2.64, 8.17, 6.91], [0.26, 5.88, 7.19], [-1.35, 6.32, 8.0], [1.36, 4.58, 7.91], [0.1, 2.78, 8.84], [2.73, 5.41, 8.86], [3.63, 4.01, 9.68], [-3.62, 6.72, 9.82], [-0.02, 5.44, 10.65], [-2.71, 8.12, 10.64], [1.35, 3.63, 11.49], [-1.37, 7.22, 11.56], [2.72, 5.44, 12.4], [0.0, 2.72, 12.4], [0.93, 1.36, 13.29], [-0.93, 9.51, 13.29], [-2.72, 8.15, 14.17], [0.0, 5.44, 14.17], [-1.36, 6.36, 15.05], [1.36, 4.51, 15.05], [0.0, 2.72, 15.94], [2.72, 5.44, 15.94], [3.65, 4.08, 16.82], [-3.65, 6.79, 16.82], [0.0, 5.44, 17.7], [-2.72, 8.15, 17.7], [1.36, 3.65, 18.59], [-1.36, 7.22, 18.59], [2.72, 5.44, 19.47], [0.0, 2.72, 19.47], [0.93, 1.37, 20.38], [-0.92, 9.51, 20.35], [2.72, 2.73, 21.28], [-0.03, 5.43, 21.23], [-1.41, 6.34, 22.08], [1.3, 4.51, 22.17], [0.0, 2.68, 22.93], [2.72, 5.43, 22.97], [3.66, 4.05, 23.76], [-3.57, 6.89, 23.94], [-0.06, 0.13, 24.72], [-2.44, 8.1, 24.79], [-0.87, 7.27, 25.3], [0.78, 7.4, 6.52], [-2.64, 2.73, 6.91], [0.26, 0.45, 7.19], [4.09, 6.32, 8.0], [-4.08, 4.58, 7.91], [0.1, 8.22, 8.84], [-2.7, 5.41, 8.86], [-1.8, 4.01, 9.68], [1.81, 6.72, 9.82], [5.41, 5.44, 10.65], [2.73, 8.12, 10.64], [1.35, 9.07, 11.49], [-1.37, 1.78, 11.56], [-2.72, 5.44, 12.4], [0.0, 8.15, 12.4], [0.93, 6.79, 13.29], [-0.93, 4.08, 13.29], [2.72, 8.15, 14.17], [0.0, 0.0, 14.17], [4.08, 6.36, 15.05], [-4.08, 4.51, 15.05], [0.0, 8.15, 15.94], [-2.72, 5.44, 15.94], [-1.79, 4.08, 16.82], [1.79, 6.79, 16.82], [0.0, 0.0, 17.7], [2.72, 8.15, 17.7], [1.36, 9.08, 18.59], [-1.36, 1.79, 18.59], [-2.72, 5.44, 19.47], [0.0, 8.15, 19.47], [0.92, 6.79, 20.37], [-0.94, 4.06, 20.36], [-2.75, 2.74, 21.31], [5.43, 5.43, 21.23], [4.07, 6.36, 22.08], [-4.13, 4.56, 22.21], [-0.01, 8.1, 22.96], [-2.73, 5.46, 23.05], [-1.82, 4.04, 23.85], [1.83, 6.85, 23.76], [0.09, 5.35, 24.73], [-2.5, 2.55, 24.73], [-1.12, 1.89, 25.61], [3.69, 6.05, 49.52], [-0.79, 6.06, 49.52], [1.45, 6.05, 47.87], [-1.27, 3.34, 47.35], [-1.27, 8.77, 47.34], [-3.97, 6.05, 46.58], [1.45, 2.92, 45.03], [1.45, 9.17, 45.03], [3.72, 6.05, 44.99], [-0.82, 6.05, 45.0], [1.45, 6.05, 43.32], [-1.26, 3.33, 42.77], [-1.26, 8.77, 42.77], [-3.97, 6.04, 42.21], [1.47, 2.83, 40.53], [1.44, 9.26, 40.53], [3.67, 6.03, 40.44], [-0.77, 6.06, 40.45], [1.45, 6.05, 38.76], [-1.26, 3.33, 38.21], [-1.26, 8.77, 38.2], [-3.97, 6.04, 37.65], [1.47, 2.83, 35.96], [1.44, 9.26, 35.96], [3.67, 6.03, 35.88], [-0.77, 6.06, 35.89], [1.45, 6.05, 34.2], [-1.26, 3.33, 33.64], [-1.26, 8.77, 33.64], [-3.97, 6.04, 33.09], [1.36, 2.79, 31.39], [-3.79, 3.9, 31.04], [3.75, 5.98, 31.22], [-0.72, 6.05, 31.63], [1.35, 5.77, 29.83], [-1.1, 2.35, 28.02], [-1.3, 8.44, 29.24], [-3.47, 5.32, 28.72], [1.84, 3.85, 26.89], [0.5, 8.41, 26.37]], "largest_force_eV_per_A": 0.066}, "notes_on_the_results": {"warnings": ["CaGeN₂'s bare levels, and so the dipole, are those of its partly filled plane, and may be far from a real surface's. So may the line-up, where the crystals hardly bond.", "BaTe₃'s bare levels, and so the dipole, are those of its partly filled plane, and may be far from a real surface's. So may the line-up, where the crystals hardly bond.", "The joined cell has rearranged, moving an atom of Ba in BaTe₃ by 1.5 Å, and another search could end elsewhere.", "The crystals have begun to react or mix, and the values include that. These atoms have lost at least half of their shortest bonds to their own crystal, and are bonded to the other: 1 Te of BaTe₃ (from Te to N)."]}, "run_times": ["structure search with the learned potential PET-MAD and D3 (128 atoms): 274 s on 16 vCPUs (Intel Xeon).", "r²SCAN+rVV10 potentials and edges of a bulk crystal in our DFT code, 2 runs (8 atoms): 5 to 6 s each on 16 vCPUs (AMD EPYC).", "HSE06 band edges of a bulk crystal in our DFT code, 2 runs (8 atoms): 9 to 32 s each on 16 vCPUs (Intel Xeon).", "r²SCAN+rVV10 relaxation of a slab in our DFT code, 3 runs (40 to 128 atoms): 50 to 465 s each on 16 vCPUs (AMD EPYC, Intel Xeon).", "r²SCAN+rVV10 single point of a slab in our DFT code, 3 runs (40 to 128 atoms): 75 to 773 s each on 16 vCPUs (Intel Xeon)."]}